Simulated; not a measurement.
{"series": "A film of polar (Pca2₁) Hf₀.₅Zr₀.₅O₂ (001), 8 cation planes thick, at the polar bulk's lattice, between two like electrodes, polarised upwards, with one added H atom between cation planes 3 and 4", "what_changes": "both electrodes", "about": "These values are gathered from the members' own records, and the series may have further members that aren't given here. A pair of members is compared in the methods that have both. The methods disagree on it if two put it in opposite orders, each by more than any stated margin, and it's otherwise too close to tell if one is within that margin. Signs are counted likewise. A percentage is null where the mean size is within the margin. Agreement between methods doesn't show that they're right.", "quantities": [{"quantity": "the energy to make the defect, in eV, against half of H₂", "methods_and_checks": ["Each is a shorted, periodic stack at 0 K, relaxed in r²SCAN+rVV10 in VASP from one domain, with interfaces that the learned potential PET-MAD proposed. The other methods are single points on that structure. The electrodes are strained onto the film, by amounts and in cells that can differ between members. An alloy is one ordered arrangement. A stack with an electrode of pure Fe, Co or Ni has collinear spin, and any other has no spin, even if it's magnetic. A defect can trade electrons with the electrodes, and a charged one is then a sheet of charge, which can cost more than a dilute one would. These energies have no measured values to be checked against. Faces of nearly the same energy can have very different barriers, and the search can miss a lower one. Between HfO₂, Hf₀.₅Zr₀.₅O₂ and ZrO₂ on one electrode, beyond the usual shift between those films, 30% of the barriers differed by over 0.25 eV (14% of their mean), and the worst by 2.5 eV, which can reverse the change on switching. So such a difference may come from the face that was found, and not from the film or electrode."], "members": [{"member": "Mo(110)", "note": "There is one in 79 Å², and the atom is 5.4 Å above the bottom cation plane. Its cell has 79 Å², with an electrode strained by up to 3%.", "r²SCAN+rVV10": 1.22, "PBEsol": 1.02, "LDA": 0.84, "RPBE": 1.47}, {"member": "Ti-ended TiN(111)", "note": "There is one in 79 Å², and the atom is 7.0 Å above the bottom cation plane. Its cell has 79 Å², with an electrode strained by up to 1%.", "r²SCAN+rVV10": 0.53, "PBEsol": 0.48, "LDA": 0.36, "RPBE": 0.77}, {"member": "W(110)", "note": "There is one in 79 Å², and the atom is 5.4 Å above the bottom cation plane. Its cell has 79 Å², with an electrode strained by up to 2%.", "r²SCAN+rVV10": 1.1, "PBEsol": 0.91, "LDA": 0.74, "RPBE": 1.38}], "agreement": {"margin": 0.05, "all methods": {"on_each_member's_sign": {"agree": 3, "disagree": 0}, "on_each_pair's_order": {"agree": 3, "disagree": 0}}, "PBEsol against r²SCAN+rVV10": {"on_each_member's_sign": {"agree": 3, "disagree": 0}, "on_each_pair's_order": {"agree": 3, "disagree": 0}, "mean_difference": -0.147, "mean_absolute_difference_as_percent_of_the_mean_size": 15.4, "mean_absolute_difference_in_changes_between_members_as_percent_of_their_mean_size": 21.7}, "LDA against r²SCAN+rVV10": {"on_each_member's_sign": {"agree": 3, "disagree": 0}, "on_each_pair's_order": {"agree": 3, "disagree": 0}, "mean_difference": -0.303, "mean_absolute_difference_as_percent_of_the_mean_size": 31.9, "mean_absolute_difference_in_changes_between_members_as_percent_of_their_mean_size": 30.4}, "RPBE against r²SCAN+rVV10": {"on_each_member's_sign": {"agree": 3, "disagree": 0}, "on_each_pair's_order": {"agree": 3, "disagree": 0}, "mean_difference": 0.257, "mean_absolute_difference_as_percent_of_the_mean_size": 27.0, "mean_absolute_difference_in_changes_between_members_as_percent_of_their_mean_size": 5.8}}}]}